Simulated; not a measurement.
{"material": "Pm-3m SrTiO₃(110) on P-4m2 AlInP₂(100) [zincblende (110)]", "family": "junctions of semiconductors and insulators", "design": {"substrate": "AlInP2", "film": "SrTiO3", "fit": 1}, "method": "One abrupt interface between two stoichiometric slabs in vacuum, at 0 K, with the film strained to the substrate. Indices are on the axes of each space group's standard setting. Each crystal was relaxed beforehand in r²SCAN+rVV10 in VASP. The learned potential PET-MAD ranked its faces and endings, and with D3 chose the arrangement, and but for magnetic metals and some other magnets set the film's thinning and inner displacements and each slab's far face, which DFT holds as they are. r²SCAN+rVV10 in our DFT code (PAW, 480 eV, dipole correction) relaxed up to 6 Å on each side of the interface, and the same atoms of each slab alone, for up to three pairs of endings. The values are those of the pair with the highest work of separation less the cost of its two cuts, which is the potential's less what the bare slabs gain in DFT. Band edges are those of the unstrained bulk crystals in HSE06, plus any spin–orbit shift from r²SCAN in VASP, lined up by the atoms' potentials in each slab's middle, and followed to the interface along any field there.", "check_against_measurements": {"summary": "The valence offsets were compared with published measurements on 103 pairs, whatever face was measured, and the conduction offsets on 40, many of them derived from measured gaps. They were 0.91 and 0.93 eV off (root mean square). Half of the valence offsets were within 0.38 eV, but 19 missed by over 1 eV, and the worst by 3.9 eV. Sorted afterwards, those with a face that is said to be made neutral by a partly filled plane, or with a warning of a field, did no better than predicting no change, and those with a gap of over 6 eV were about 1.2 eV off. The work and the dipole are unchecked. About a fifth of the library was added after this comparison: most of its magnets, ordered alloys and semimetals, every crystal of over 24 atoms, and those with Pr, Nd or a noble gas.", "properties": {"valence offset": {"bar": "missed, with a mean error in a change of 0.92 eV, against a bar of 0.35 and 1.76 for predicting no change", "least_change_taken_as_resolved": "0.95 eV"}, "conduction offset": {"bar": "missed, with a mean error in a change of 0.70 eV, against a bar of 0.35 and 1.42 for predicting no change", "least_change_taken_as_resolved": "0.95 eV"}}}, "warnings": ["Under this face, AlInP₂'s ordered cell has planes with unlike shares of In and Al, where a random alloy's are alike. So its bare levels and the values belong to this ordering and ending, and needn't be the alloy's.", "AlInP₂ is a small ordered cell, which stands for a crystal whose mixed atoms are usually disordered. Its gap and band edges may differ from a random one's by a few tenths of an eV.", "Nothing tests how far the two crystals would react in time, or whether this interface could be grown. Other faces, endings or oxygen contents can give very different values."], "caution": "Some of these results are doubtful; see the notes after them.", "substrate": {"formula": "AlInP2", "space_group": "P-4m2", "lattice_lengths_A": [4.0, 4.0, 5.688], "face": "(100)", "cells_in_the_ending": 1, "outer_planes_before_relaxing": "AlP, InP at 2.0 Å", "on_the_relaxed_bare_face": "each element's outermost atom lies at a depth of 0.0 Å for P, 0.7 Å for Al and 2.1 Å for In", "hse06_gap_eV": 2.19, "r2scan_rvv10_gap_without_spin_orbit_coupling_eV": 1.84, "spin_orbit_coupling_included": true, "bare_ionisation_energy_eV": 5.96, "bare_electron_affinity_eV": 3.77}, "film": {"formula": "SrTiO3", "space_group": "Pm-3m", "lattice_lengths_A": [3.902, 3.902, 3.902], "face": "(110)", "cells_in_the_ending": 1, "outer_planes_before_relaxing": "O, SrTiO at 1.4 Å, O₂ at 2.8 Å (the cut goes through a plane of O₂, and leaves it partly filled, with O)", "on_the_relaxed_bare_face": "each element's outermost atom lies at a depth of 0.0 Å for O, 1.0 Å for Sr and 1.1 Å for Ti", "note": "The lattice lengths are the unstrained crystal's, and the bare levels the strained film's.", "hse06_gap_eV": 3.34, "r2scan_rvv10_gap_without_spin_orbit_coupling_eV": 2.27, "spin_orbit_coupling_included": true, "bare_ionisation_energy_eV": 6.98, "bare_electron_affinity_eV": 3.64}, "fit": "1 cell of SrTiO₃(110) on 1 of AlInP₂(100), with [001] along [010], in 22.7 Å² and 55 atoms; the film is strained by +3.1% and +2.5% in the plane and −1.5% along its normal", "values": {"valence_offset_eV": -3.15, "conduction_offset_eV": -2.0, "work_of_separation_J_per_m2": 1.74, "shortest_distance_across_A": 1.82, "interface_dipole_eV": -2.13, "alignment": "staggered (type II), with the lower conduction edge in SrTiO₃ and the higher valence edge in AlInP₂"}, "standard_errors": {"valence_offset_eV": 0.2, "conduction_offset_eV": 0.2, "interface_dipole_eV": 0.2}, "definitions": {"valence_offset_eV": "The film's valence edge less the substrate's.", "conduction_offset_eV": "The film's conduction edge less the substrate's.", "work_of_separation_J_per_m2": "The energy to part the interface into two relaxed slabs, with the film still strained.", "shortest_distance_across_A": "The shortest distance between an atom of the substrate and one of the film.", "interface_dipole_eV": "How far joining raises the film's levels against the substrate's, from where a common vacuum level puts them.", "standard_errors": "Rough allowances for tied endings, a field in a slab, charge in r²SCAN's bands or a semimetal's gap on the k-mesh. They aren't statistical, and leave out the method's own error."}, "search": ["the learned potential PET-MAD, with D3's dispersion, relaxed 32 placings of 2 pairs of endings, and has a work of separation of 1.82 J/m² for this one", "AlInP₂ ends, before relaxing and in one cell of its face, in AlP, InP at 2.0 Å", "SrTiO₃ ends, before relaxing and in one cell of its face, in O, SrTiO at 1.4 Å, O₂ at 2.8 Å (the cut goes through a plane of O₂, and leaves it partly filled, with O)", "AlInP₂'s indices are on its ordered cell's axes, and its (100) is the (110) face of its parent zincblende"], "other_endings": ["in the same DFT with AlInP₂ ending in InP, AlP at 2.0 Å, which ranks 0.54 J/m² behind: valence offset −2.85 eV, conduction offset −1.70 eV, dipole −1.65 eV and work of separation 1.20 J/m², with a bare ionisation energy of 5.78 eV for AlInP₂ and O–In nearest across (its joined cell's furthest atom, of O, moved 0.58 Å; less sure, for charge in r²SCAN's own bands)"], "bonding": "shortest distance across 1.82 Å (O–Al, the film's atom first); contacts within 1.17 times their covalent radii and 0.7 Å of both atoms' shortest: O–Al 4.4 per nm² at 1.82 Å, Sr–P 4.4 per nm² at 3.06 Å", "structure": {"cell_A": [[4.0, 0.0, 0.0], [0.0, 5.688, 0.0], [0.0, 0.0, 51.2]], "symbols": "In P Al P In P Al P In P Al P In P Al P In P Al P O Sr Ti O O O Sr Ti O O O Sr Ti O O O Sr Ti O O O Sr Ti O O O Sr Ti O O O Sr Ti O O", "substrate_atoms": 20, "positions_from_the_learned_potential_A": [[3.99, 5.27, 7.09], [1.99, 3.94, 6.51], [2.0, 2.82, 8.6], [4.0, 1.53, 8.65], [0.0, 5.67, 10.69], [2.0, 4.11, 10.64], [2.0, 2.84, 12.66], [0.0, 1.55, 12.66], [0.0, 0.0, 14.66], [2.0, 4.14, 14.66], [2.0, 2.84, 16.66], [0.0, 1.55, 16.66], [0.0, 0.0, 18.66], [2.0, 4.14, 18.66], [2.0, 2.83, 20.65], [4.0, 1.54, 20.65], [3.99, 0.02, 22.72], [1.99, 4.16, 22.6], [1.98, 2.8, 24.54], [3.98, 1.49, 24.74], [1.83, 4.47, 44.69], [3.83, 0.02, 43.63], [1.84, 3.08, 43.65], [3.83, 2.65, 43.71], [1.83, 1.11, 42.44], [1.83, 4.01, 42.11], [3.84, 2.85, 40.9], [1.85, 0.02, 40.93], [3.83, 5.62, 40.92], [1.83, 4.21, 39.57], [1.83, 1.37, 39.57], [3.83, 5.63, 38.21], [1.83, 2.79, 38.21], [3.83, 2.79, 38.21], [1.83, 1.37, 36.85], [1.83, 4.21, 36.85], [3.83, 2.79, 35.49], [1.83, 5.63, 35.49], [3.83, 5.63, 35.49], [1.83, 4.21, 34.13], [1.83, 1.37, 34.13], [3.83, 5.63, 32.77], [1.83, 2.79, 32.77], [3.83, 2.79, 32.77], [1.84, 1.43, 31.26], [1.85, 4.27, 31.47], [3.8, 2.87, 30.2], [1.75, 5.63, 30.02], [3.88, 5.59, 30.04], [1.86, 3.93, 28.88], [1.87, 0.87, 28.32], [3.79, 5.28, 27.18], [1.7, 2.66, 27.58], [3.89, 2.63, 27.69], [1.91, 3.76, 26.07]], "relaxed_positions_A": [[3.99, 5.27, 7.09], [1.99, 3.94, 6.51], [2.0, 2.82, 8.6], [4.0, 1.53, 8.65], [0.0, 5.67, 10.69], [2.0, 4.11, 10.64], [2.0, 2.84, 12.66], [0.0, 1.55, 12.66], [0.0, 0.0, 14.66], [2.0, 4.14, 14.66], [2.0, 2.84, 16.66], [0.0, 1.55, 16.66], [0.0, 0.0, 18.66], [2.0, 4.14, 18.66], [2.0, 2.84, 20.65], [4.0, 1.54, 20.67], [4.01, 0.04, 22.73], [2.01, 4.18, 22.62], [1.99, 2.83, 24.55], [4.0, 1.5, 24.79], [1.83, 4.43, 44.68], [3.83, -0.01, 43.62], [1.83, 3.04, 43.64], [3.82, 2.61, 43.69], [1.82, 1.07, 42.43], [1.83, 3.97, 42.1], [3.83, 2.81, 40.88], [1.84, -0.02, 40.92], [3.82, 5.58, 40.91], [1.82, 4.18, 39.55], [1.82, 1.33, 39.55], [3.82, 5.6, 38.19], [1.82, 2.75, 38.19], [3.82, 2.75, 38.19], [1.82, 1.33, 36.84], [1.82, 4.18, 36.84], [3.82, 2.75, 35.48], [1.82, 5.6, 35.48], [3.82, 5.6, 35.48], [1.82, 4.18, 34.12], [1.82, 1.33, 34.12], [3.82, 5.6, 32.76], [1.82, 2.75, 32.76], [3.82, 2.75, 32.76], [1.84, 1.39, 31.28], [1.84, 4.21, 31.47], [3.79, 2.83, 30.18], [1.73, 5.6, 30.0], [3.88, 5.56, 30.05], [1.85, 3.91, 28.88], [1.86, 0.87, 28.35], [3.78, 5.28, 27.16], [1.69, 2.66, 27.55], [3.88, 2.62, 27.69], [1.9, 3.8, 26.09]], "largest_force_eV_per_A": 0.035}, "notes_on_the_results": {"warnings": ["The slab of SrTiO₃ carries a field, by which its levels are put 0.12 eV lower at the interface than in its middle. The values are less sure for that.", "SrTiO₃'s bare levels, and so the dipole, are those of its partly filled plane, and may be far from a real surface's. So may the line-up, where the crystals hardly bond.", "In r²SCAN's narrower gaps the two crystals' bands overlap, so charge that passes between them may make the offsets too small."]}, "run_times": ["structure search with the learned potential PET-MAD and D3 (55 atoms): 138 s on 16 vCPUs (AMD EPYC).", "r²SCAN+rVV10 potentials and edges of a bulk crystal in our DFT code, 2 runs (4 to 5 atoms): 4 to 5 s each on 16 vCPUs (AMD EPYC).", "HSE06 band edges of a bulk crystal in our DFT code, 2 runs (4 to 5 atoms): 5 to 7 s each on 16 vCPUs (AMD EPYC, Intel Xeon).", "r²SCAN+rVV10 relaxation of a slab in our DFT code, 5 runs (20 to 55 atoms): 20 to 120 s each on 16 vCPUs (AMD EPYC).", "r²SCAN+rVV10 single point of a slab in our DFT code, 5 runs (20 to 55 atoms): 9 to 50 s each on 16 vCPUs (AMD EPYC)."]}